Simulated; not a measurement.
{"formula": "V5RhGe2", "space_group": "P-4m2", "property": "plasma frequency and Fermi velocity", "method": {"name": "r²SCAN", "program": "The DFT code and BoltzTraP2 26.3.1", "known_error": "In our tests on 28 metals, its plasma frequencies missed the measured ones by 13% in the median and were mostly too high, most of all in the magnets Fe and FeSn, at 1.7 and 2.6 times the measured."}, "notes": ["BoltzTraP2 interpolated the bands from 189 irreducible k-points. The sums over the Fermi surface are at 300 K, without spin–orbit coupling. The plasma frequency is Drude's, unscreened. All electrons are taken to have one mean free path λ, which isn't calculated. Correlations that make electrons heavier are left out."], "values": {"plasma_frequency_eV": 3.52, "rms_fermi_velocity_1e5_m_per_s": 2.86, "resistivity_times_mean_free_path_1e-16_ohm_m2": 12.1, "lowest_plasma_frequency_eV": 3.43, "highest_plasma_frequency_eV": 3.56, "resistivity_times_mean_free_path_along_best_axis_1e-16_ohm_m2": 12.1, "resistivity_times_mean_free_path_along_worst_axis_1e-16_ohm_m2": 12.3}, "structure": {"cell": {"a": 4.707, "c": 4.781}, "sites": [["V", "1a", 0, 0, 0], ["V", "4k", 0.2517, 0.5, 0.2464], ["Rh", "1d", 0, 0, 0.5], ["Ge", "2g", 0, 0.5, 0.7565]], "relaxed_in": "r²SCAN", "starting_structure": "a guess, made by putting other elements into another crystal's structure, and relaxing or resizing it with learned potentials"}, "ground_state": {"method": "r²SCAN", "program": "dft", "energy_above_hull_meV_per_atom": 0, "magnetic_order": "none"}, "notes_on_the_results": {"notes": ["The plasma frequency is 3.56 eV in the ab plane and 3.43 along c, with a root mean square of 3.52. On their own k-mesh, these sums have 0.77 states per eV and atom at the Fermi level.", "The resistivity times λ is 12.1 × 10⁻¹⁶ Ω m² in the ab plane and 12.3 along c, with a harmonic mean of 12.1."]}, "run_times": {"this_property": ["r²SCAN single point with band energies, 2 runs (8 atoms, 392 k-points): 19 s (bands at 80 k-points) and 27 s (bands at 189 k-points) on 4 vCPUs (AMD EPYC).", "r²SCAN single point with band energies (8 atoms, 392 k-points, bands at 320 k-points): 14 s on 16 vCPUs (AMD EPYC).", "BoltzTraP2, band interpolation and Boltzmann transport, 2 runs (8 atoms): 4 s (6 bands, 80 irreducible k-points) and 5 s (7 bands, 189 irreducible k-points) on 4 vCPUs (AMD EPYC).", "Together these used 7.4 vCPU-minutes."]}}